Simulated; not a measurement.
{"series": "Thermal ALD on ε-TaN(10-11) with N2H4", "what_changes": "the metal's precursor", "about": "These values are gathered from the members' own records, and the series may have further members that aren't given here. A pair of members is compared in the methods that have both. The methods disagree on it if two put it in opposite orders, each by more than any stated margin, and it's otherwise too close to tell if one is within that margin. Signs are counted likewise. A percentage is null where the mean size is within the margin. Agreement between methods doesn't show that they're right.", "quantities": [{"quantity": "the lowest temperature at which the film grows, limited or not, in K"}, {"quantity": "the lowest temperature at which the precursor by itself goes on depositing its metal, or a carbide, nitride, oxide or phosphide of it, in K", "methods_and_checks": ["Our own mean-field simulations of thermal ALD on one face of the film, every 25 °C from 50 to 650 °C, with rate constants from plane-wave DFT: rev-vdW-DF2's structures and vibrations, and each functional's single points. Doses are 10 Pa of the precursor for 2 s and 100 Pa of each co-reactant for 10 s. optB88-vdW is close kin to rev-vdW-DF2, and RPBE has no dispersion, which can give a molecule a false barrier to landing. The model has only the film's own surface and buries free carbon only where a quantity says so, so it can miss the decomposition that ends a real window. It assumes that by-products never return, so that an uphill cycle can run, that a dose of Si or B limits itself, and that just one layer of a compound film can react in a cycle, and mixes freely. It also assumes that H and a co-reactant's own species don't crowd the precursor's, though in DFT's layers they do. Many windows rest on that, so a note gives rev-vdW-DF2's value with shared crowding where it differs. Each cycle has its own list of steps, whose choice can change a carbon-bearing precursor's growth hundreds of times, and decide whether there is any. A full layer can jam, since a step's products need their whole size in it, which can give a false lack of growth. Growth can be very sensitive to those sizes: making one residue 7% smaller cut one cycle's a hundredfold, and giving fragments that differ only in H their own sizes, in place of one, moved some onsets by over 200 K, in several functionals alike. Growth counts as the film's where it's near its composition, the precursor doesn't go on depositing with its residues, and no one foreign solid stays favoured, with over one atom a nm² of its foreign elements on the face, through all the doses (in unlimited growth, the precursor's) of the last cycle, or of most of the last ones where they swing. One usually is after some dose, so a real film may be impure. Growth doesn't count as self-limited where a longer dose of the precursor, or of a co-reactant with Al or Zn, was found to raise the deposit steeply, to several layers. All four functionals put every checked deposition from a halide, a carbonyl or RuO4 too far uphill, by about half of its enthalpy's mean size, so a lack of growth, or etching, may be false even where they agree. This model missed our pass mark against published processes (70% of each outcome right, and temperatures within 50 K, better than guessing their median and 75% in order). So did an earlier version, whose cases guided its changes. It ran at its own doses, on flat faces, and is fitted to no case, but wasn't built blind to any. Growth counted, self-limited or not, at any temperature that the paper tried, unless one foreign solid stayed favoured. The figures are rev-vdW-DF2's. Its new cases are too few for a pass. Of 6 processes that grew the metal, it grew it in 3, but all of those are just old cases with one more dose. In 6 that grew an oxide or a nitride, it grew no metal, but nothing else either. For 7 precursors, its temperatures of decomposition were a mean 219 K from the published ones (42% of the absolute temperature; +162 K with its sign), or 120 K (23%; +40 K) if their carbon can become graphite, against 85 K for guessing their median. Many of the published ones are only upper bounds, and one is disputed. On the old cases, which are no test of the changes, it grew the metal in 19 of the 24 that did (RPBE in 4, and rev-vdW-DF2 in 2 if every adsorbate crowds every other), and wrongly in 3 of the 11 that didn't. It was off by 78 K (16%; +58 K) in 18 lowest reported temperatures of growth, against 47 K for guessing, and by 267 K (50%; +255 K) in 8 of decomposition, or 126 K (24%; +37 K) with graphite, against 86 K. Temperatures outside 50 to 650 °C count as those ends, and without graphite 9 of the 15 precursors didn't decompose below 650 °C. Most of the processes that grew the metal burn the ligands of Ru, Rh or Ir, and none confirms the model's growth from a chloride, or of a silicide or an aluminide. The model also missed our pass mark on published processes for Co, Cu, Ni, Pt, W and four nitrides, with no silicide or aluminide among them. They were listed beforehand, but the model was then changed after runs on closely related cycles, and a few weren't calculated. In rev-vdW-DF2 it grew the metal in 13 of 15 that did (7 if every adsorbate crowds every other, and 4 in RPBE), though two of those were only a Cu precursor's own decomposition. The count stayed at 13 until more of nitrogen's steps were added, which made it 14, but that came after these results had been seen, so the gain is no test. It grew the metal in just 2 of 12 more that had been set aside as poorer tests. It grew a conducting nitride in 2 of 10 that did, and only from 450 °C. Of 28 that gave an oxide, another nitride or nothing, it wrongly grew the conductor in 11 (4 with that crowding), and nothing in 14. With O₂ or O₃ as the only co-reactant, all 12 processes of Co, Cu, Ni and W really gave oxides, but it gave the metal in 7. It was off by a mean 122 K (23% of the absolute temperature; +89 K with its sign) in 11 lowest reported temperatures of growth, most of all on the nitrides, against 79 K for guessing their median. In 11 temperatures of decomposition, many only bounds and none on Cu or Ni, it was off by 264 K (51%; +264 K), or 135 K (26%; +84 K) with graphite, against 66 K. Those figures count as 650 °C the 2 that didn't grow below that, and the 7 that didn't decompose (1 with graphite)."], "members": [{"member": "Ta((CH3)3CN)(N(CH3)2)3", "note": "No temperature can be given in rev-vdW-DF2, r²SCAN+rVV10, optB88-vdW and RPBE. On a nitride the model has only some of the states through which a real cycle may run, and the metal has to lose its halogens and organic ligands before it joins the film. That can decide the outcome, so a lack of growth may be false. The precursor's carbon has no sink in the model's main runs, so any that stays shuts the face, and limits the growth by assumption. A lack of deposition by the precursor alone, or a window's upper end, is therefore no sign that it's stable. In the other limit, if its carbon can also become graphite with no barrier, which may be too easy, the precursor alone first goes on depositing at 275 °C in rev-vdW-DF2. Only bare C atoms and chains become graphite, so any other fragments can jam the face, and delay that by over 100 K."}, {"member": "Ta(CH3)3Cl2", "note": "No temperature can be given in RPBE. With shared crowding, 623 K. On a nitride the model has only some of the states through which a real cycle may run, and the metal has to lose its halogens and organic ligands before it joins the film. That can decide the outcome, so a lack of growth may be false. Any metal from the precursor by itself grows at this compound face's rates, though it would soon cover the face, so such growth may be false. The precursor's carbon has no sink in the model's main runs, so any that stays shuts the face, and limits the growth by assumption. A lack of deposition by the precursor alone, or a window's upper end, is therefore no sign that it's stable. In the other limit, if its carbon can also become graphite with no barrier, which may be too easy, the precursor alone first goes on depositing at 300 °C in rev-vdW-DF2. Only bare C atoms and chains become graphite, so any other fragments can jam the face, and delay that by over 100 K.", "rev-vdW-DF2": 598.0, "r²SCAN+rVV10": 648.0, "optB88-vdW": 598.0}, {"member": "Ta(CH3O)5", "note": "With shared crowding, 648 K. On a nitride the model has only some of the states through which a real cycle may run, and the metal has to lose its halogens and organic ligands before it joins the film. That can decide the outcome, so a lack of growth may be false. Any metal from the precursor by itself grows at this compound face's rates, though it would soon cover the face, so such growth may be false. The precursor's carbon has no sink in the model's main runs, so any that stays shuts the face, and limits the growth by assumption. A lack of deposition by the precursor alone, or a window's upper end, is therefore no sign that it's stable. In the other limit, if its carbon can also become graphite with no barrier, which may be too easy, the precursor alone first goes on depositing at 250 °C in rev-vdW-DF2. Only bare C atoms and chains become graphite, so any other fragments can jam the face, and delay that by over 100 K.", "rev-vdW-DF2": 523.0, "r²SCAN+rVV10": 548.0, "optB88-vdW": 523.0, "RPBE": 523.0}, {"member": "Ta(N(CH3)2)5", "note": "No temperature can be given in rev-vdW-DF2, r²SCAN+rVV10, optB88-vdW and RPBE. On a nitride the model has only some of the states through which a real cycle may run, and the metal has to lose its halogens and organic ligands before it joins the film. That can decide the outcome, so a lack of growth may be false. The precursor's carbon has no sink in the model's main runs, so any that stays shuts the face, and limits the growth by assumption. A lack of deposition by the precursor alone, or a window's upper end, is therefore no sign that it's stable. In the other limit, if its carbon can also become graphite with no barrier, which may be too easy, the precursor alone first goes on depositing at 525 °C in rev-vdW-DF2. Only bare C atoms and chains become graphite, so any other fragments can jam the face, and delay that by over 100 K."}, {"member": "TaBr5", "note": "None up to 923 K in rev-vdW-DF2, r²SCAN+rVV10, optB88-vdW and RPBE. On a nitride the model has only some of the states through which a real cycle may run, and the metal has to lose its halogens and organic ligands before it joins the film. That can decide the outcome, so a lack of growth may be false."}, {"member": "TaCl5", "note": "None up to 923 K in rev-vdW-DF2, r²SCAN+rVV10, optB88-vdW and RPBE. On a nitride the model has only some of the states through which a real cycle may run, and the metal has to lose its halogens and organic ligands before it joins the film. That can decide the outcome, so a lack of growth may be false."}, {"member": "TaCp(CO)4", "note": "No temperature can be given in rev-vdW-DF2, r²SCAN+rVV10, optB88-vdW and RPBE. On a nitride the model has only some of the states through which a real cycle may run, and the metal has to lose its halogens and organic ligands before it joins the film. That can decide the outcome, so a lack of growth may be false. As the precursor lands, a ligand already lets go of much of its hold on the metal, so its binding includes that, and its first barriers aren't those of the whole molecule. Whether a search finds such a form is partly chance, and can make similar precursors' binding differ by over 2 eV. The precursor's carbon has no sink in the model's main runs, so any that stays shuts the face, and limits the growth by assumption. A lack of deposition by the precursor alone, or a window's upper end, is therefore no sign that it's stable. In the other limit, if its carbon can also become graphite with no barrier, which may be too easy, the precursor alone first goes on depositing at 600 °C in rev-vdW-DF2. Only bare C atoms and chains become graphite, so any other fragments can jam the face, and delay that by over 100 K."}, {"member": "TaF5", "note": "None up to 923 K in rev-vdW-DF2, r²SCAN+rVV10, optB88-vdW and RPBE. On a nitride the model has only some of the states through which a real cycle may run, and the metal has to lose its halogens and organic ligands before it joins the film. That can decide the outcome, so a lack of growth may be false."}, {"member": "TaH3Cp2", "note": "No temperature can be given in rev-vdW-DF2, r²SCAN+rVV10, optB88-vdW and RPBE. On a nitride the model has only some of the states through which a real cycle may run, and the metal has to lose its halogens and organic ligands before it joins the film. That can decide the outcome, so a lack of growth may be false. As the precursor lands, a ligand already lets go of much of its hold on the metal, so its binding includes that, and its first barriers aren't those of the whole molecule. Whether a search finds such a form is partly chance, and can make similar precursors' binding differ by over 2 eV. The precursor's carbon has no sink in the model's main runs, so any that stays shuts the face, and limits the growth by assumption. A lack of deposition by the precursor alone, or a window's upper end, is therefore no sign that it's stable. In the other limit, if its carbon can also become graphite with no barrier, which may be too easy, the precursor alone first goes on depositing at 650 °C in rev-vdW-DF2. Only bare C atoms and chains become graphite, so any other fragments can jam the face, and delay that by over 100 K."}, {"member": "TaI5", "note": "None up to 923 K in rev-vdW-DF2, r²SCAN+rVV10, optB88-vdW and RPBE. On a nitride the model has only some of the states through which a real cycle may run, and the metal has to lose its halogens and organic ligands before it joins the film. That can decide the outcome, so a lack of growth may be false. TaI4 leaves as fast as its vapour pressure in the model allows at 150 °C in rev-vdW-DF2; 200 to 225 °C in optB88-vdW. That rate is an upper bound, and the pressure can be several powers of ten off, so any etching, onset or end of growth there is unsure. In rev-vdW-DF2 TaI5's dose is over 10,000 times its vapour pressure at 50 °C, so it would probably just condense there. The model doesn't let it, so any growth there may be false."}]}, {"quantity": "the lowest temperature at which one dose of the precursor by itself leaves a C atom a nm² in broken ligands, in K", "methods_and_checks": ["Our own mean-field simulations of thermal ALD on one face of the film, every 25 °C from 50 to 650 °C, with rate constants from plane-wave DFT: rev-vdW-DF2's structures and vibrations, and each functional's single points. Doses are 10 Pa of the precursor for 2 s and 100 Pa of each co-reactant for 10 s. optB88-vdW is close kin to rev-vdW-DF2, and RPBE has no dispersion, which can give a molecule a false barrier to landing. The model has only the film's own surface and buries free carbon only where a quantity says so, so it can miss the decomposition that ends a real window. It assumes that by-products never return, so that an uphill cycle can run, that a dose of Si or B limits itself, and that just one layer of a compound film can react in a cycle, and mixes freely. It also assumes that H and a co-reactant's own species don't crowd the precursor's, though in DFT's layers they do. Many windows rest on that, so a note gives rev-vdW-DF2's value with shared crowding where it differs. Each cycle has its own list of steps, whose choice can change a carbon-bearing precursor's growth hundreds of times, and decide whether there is any. A full layer can jam, since a step's products need their whole size in it, which can give a false lack of growth. Growth can be very sensitive to those sizes: making one residue 7% smaller cut one cycle's a hundredfold, and giving fragments that differ only in H their own sizes, in place of one, moved some onsets by over 200 K, in several functionals alike. Growth counts as the film's where it's near its composition, the precursor doesn't go on depositing with its residues, and no one foreign solid stays favoured, with over one atom a nm² of its foreign elements on the face, through all the doses (in unlimited growth, the precursor's) of the last cycle, or of most of the last ones where they swing. One usually is after some dose, so a real film may be impure. Growth doesn't count as self-limited where a longer dose of the precursor, or of a co-reactant with Al or Zn, was found to raise the deposit steeply, to several layers. All four functionals put every checked deposition from a halide, a carbonyl or RuO4 too far uphill, by about half of its enthalpy's mean size, so a lack of growth, or etching, may be false even where they agree. This model missed our pass mark against published processes (70% of each outcome right, and temperatures within 50 K, better than guessing their median and 75% in order). So did an earlier version, whose cases guided its changes. It ran at its own doses, on flat faces, and is fitted to no case, but wasn't built blind to any. Growth counted, self-limited or not, at any temperature that the paper tried, unless one foreign solid stayed favoured. The figures are rev-vdW-DF2's. Its new cases are too few for a pass. Of 6 processes that grew the metal, it grew it in 3, but all of those are just old cases with one more dose. In 6 that grew an oxide or a nitride, it grew no metal, but nothing else either. For 7 precursors, its temperatures of decomposition were a mean 219 K from the published ones (42% of the absolute temperature; +162 K with its sign), or 120 K (23%; +40 K) if their carbon can become graphite, against 85 K for guessing their median. Many of the published ones are only upper bounds, and one is disputed. On the old cases, which are no test of the changes, it grew the metal in 19 of the 24 that did (RPBE in 4, and rev-vdW-DF2 in 2 if every adsorbate crowds every other), and wrongly in 3 of the 11 that didn't. It was off by 78 K (16%; +58 K) in 18 lowest reported temperatures of growth, against 47 K for guessing, and by 267 K (50%; +255 K) in 8 of decomposition, or 126 K (24%; +37 K) with graphite, against 86 K. Temperatures outside 50 to 650 °C count as those ends, and without graphite 9 of the 15 precursors didn't decompose below 650 °C. Most of the processes that grew the metal burn the ligands of Ru, Rh or Ir, and none confirms the model's growth from a chloride, or of a silicide or an aluminide. The model also missed our pass mark on published processes for Co, Cu, Ni, Pt, W and four nitrides, with no silicide or aluminide among them. They were listed beforehand, but the model was then changed after runs on closely related cycles, and a few weren't calculated. In rev-vdW-DF2 it grew the metal in 13 of 15 that did (7 if every adsorbate crowds every other, and 4 in RPBE), though two of those were only a Cu precursor's own decomposition. The count stayed at 13 until more of nitrogen's steps were added, which made it 14, but that came after these results had been seen, so the gain is no test. It grew the metal in just 2 of 12 more that had been set aside as poorer tests. It grew a conducting nitride in 2 of 10 that did, and only from 450 °C. Of 28 that gave an oxide, another nitride or nothing, it wrongly grew the conductor in 11 (4 with that crowding), and nothing in 14. With O₂ or O₃ as the only co-reactant, all 12 processes of Co, Cu, Ni and W really gave oxides, but it gave the metal in 7. It was off by a mean 122 K (23% of the absolute temperature; +89 K with its sign) in 11 lowest reported temperatures of growth, most of all on the nitrides, against 79 K for guessing their median. In 11 temperatures of decomposition, many only bounds and none on Cu or Ni, it was off by 264 K (51%; +264 K), or 135 K (26%; +84 K) with graphite, against 66 K. Those figures count as 650 °C the 2 that didn't grow below that, and the 7 that didn't decompose (1 with graphite)."], "members": [{"member": "Ta((CH3)3CN)(N(CH3)2)3", "note": "Perhaps lower in rev-vdW-DF2, r²SCAN+rVV10 and optB88-vdW. On a nitride the model has only some of the states through which a real cycle may run, and the metal has to lose its halogens and organic ligands before it joins the film. That can decide the outcome, so a lack of growth may be false. The precursor's carbon has no sink in the model's main runs, so any that stays shuts the face, and limits the growth by assumption. A lack of deposition by the precursor alone, or a window's upper end, is therefore no sign that it's stable. In the other limit, if its carbon can also become graphite with no barrier, which may be too easy, the precursor alone first goes on depositing at 275 °C in rev-vdW-DF2. Only bare C atoms and chains become graphite, so any other fragments can jam the face, and delay that by over 100 K.", "rev-vdW-DF2": 323.0, "r²SCAN+rVV10": 323.0, "optB88-vdW": 323.0, "RPBE": 348.0}, {"member": "Ta(CH3)3Cl2", "note": "Perhaps lower in rev-vdW-DF2, r²SCAN+rVV10, optB88-vdW and RPBE. On a nitride the model has only some of the states through which a real cycle may run, and the metal has to lose its halogens and organic ligands before it joins the film. That can decide the outcome, so a lack of growth may be false. Any metal from the precursor by itself grows at this compound face's rates, though it would soon cover the face, so such growth may be false. The precursor's carbon has no sink in the model's main runs, so any that stays shuts the face, and limits the growth by assumption. A lack of deposition by the precursor alone, or a window's upper end, is therefore no sign that it's stable. In the other limit, if its carbon can also become graphite with no barrier, which may be too easy, the precursor alone first goes on depositing at 300 °C in rev-vdW-DF2. Only bare C atoms and chains become graphite, so any other fragments can jam the face, and delay that by over 100 K.", "rev-vdW-DF2": 323.0, "r²SCAN+rVV10": 323.0, "optB88-vdW": 323.0, "RPBE": 323.0}, {"member": "Ta(CH3O)5", "note": "With shared crowding, 548 K. On a nitride the model has only some of the states through which a real cycle may run, and the metal has to lose its halogens and organic ligands before it joins the film. That can decide the outcome, so a lack of growth may be false. Any metal from the precursor by itself grows at this compound face's rates, though it would soon cover the face, so such growth may be false. The precursor's carbon has no sink in the model's main runs, so any that stays shuts the face, and limits the growth by assumption. A lack of deposition by the precursor alone, or a window's upper end, is therefore no sign that it's stable. In the other limit, if its carbon can also become graphite with no barrier, which may be too easy, the precursor alone first goes on depositing at 250 °C in rev-vdW-DF2. Only bare C atoms and chains become graphite, so any other fragments can jam the face, and delay that by over 100 K.", "rev-vdW-DF2": 423.0, "r²SCAN+rVV10": 423.0, "optB88-vdW": 423.0, "RPBE": 423.0}, {"member": "Ta(N(CH3)2)5", "note": "None up to 923 K in RPBE. Perhaps lower in rev-vdW-DF2, r²SCAN+rVV10 and optB88-vdW. On a nitride the model has only some of the states through which a real cycle may run, and the metal has to lose its halogens and organic ligands before it joins the film. That can decide the outcome, so a lack of growth may be false. The precursor's carbon has no sink in the model's main runs, so any that stays shuts the face, and limits the growth by assumption. A lack of deposition by the precursor alone, or a window's upper end, is therefore no sign that it's stable. In the other limit, if its carbon can also become graphite with no barrier, which may be too easy, the precursor alone first goes on depositing at 525 °C in rev-vdW-DF2. Only bare C atoms and chains become graphite, so any other fragments can jam the face, and delay that by over 100 K.", "rev-vdW-DF2": 323.0, "r²SCAN+rVV10": 323.0, "optB88-vdW": 323.0}, {"member": "TaCp(CO)4", "note": "With shared crowding, 448 K. On a nitride the model has only some of the states through which a real cycle may run, and the metal has to lose its halogens and organic ligands before it joins the film. That can decide the outcome, so a lack of growth may be false. As the precursor lands, a ligand already lets go of much of its hold on the metal, so its binding includes that, and its first barriers aren't those of the whole molecule. Whether a search finds such a form is partly chance, and can make similar precursors' binding differ by over 2 eV. The precursor's carbon has no sink in the model's main runs, so any that stays shuts the face, and limits the growth by assumption. A lack of deposition by the precursor alone, or a window's upper end, is therefore no sign that it's stable. In the other limit, if its carbon can also become graphite with no barrier, which may be too easy, the precursor alone first goes on depositing at 600 °C in rev-vdW-DF2. Only bare C atoms and chains become graphite, so any other fragments can jam the face, and delay that by over 100 K.", "rev-vdW-DF2": 423.0, "r²SCAN+rVV10": 423.0, "optB88-vdW": 423.0, "RPBE": 473.0}, {"member": "TaH3Cp2", "note": "Perhaps lower in rev-vdW-DF2, r²SCAN+rVV10, optB88-vdW and RPBE. On a nitride the model has only some of the states through which a real cycle may run, and the metal has to lose its halogens and organic ligands before it joins the film. That can decide the outcome, so a lack of growth may be false. As the precursor lands, a ligand already lets go of much of its hold on the metal, so its binding includes that, and its first barriers aren't those of the whole molecule. Whether a search finds such a form is partly chance, and can make similar precursors' binding differ by over 2 eV. The precursor's carbon has no sink in the model's main runs, so any that stays shuts the face, and limits the growth by assumption. A lack of deposition by the precursor alone, or a window's upper end, is therefore no sign that it's stable. In the other limit, if its carbon can also become graphite with no barrier, which may be too easy, the precursor alone first goes on depositing at 650 °C in rev-vdW-DF2. Only bare C atoms and chains become graphite, so any other fragments can jam the face, and delay that by over 100 K.", "rev-vdW-DF2": 323.0, "r²SCAN+rVV10": 323.0, "optB88-vdW": 323.0, "RPBE": 323.0}]}, {"quantity": "the lowest temperature at which the precursor by itself goes on depositing if its carbon can also become graphite with no barrier, in K", "methods_and_checks": ["Our own mean-field simulations of thermal ALD on one face of the film, every 25 °C from 50 to 650 °C, with rate constants from plane-wave DFT: rev-vdW-DF2's structures and vibrations, and each functional's single points. Doses are 10 Pa of the precursor for 2 s and 100 Pa of each co-reactant for 10 s. optB88-vdW is close kin to rev-vdW-DF2, and RPBE has no dispersion, which can give a molecule a false barrier to landing. The model has only the film's own surface and buries free carbon only where a quantity says so, so it can miss the decomposition that ends a real window. It assumes that by-products never return, so that an uphill cycle can run, that a dose of Si or B limits itself, and that just one layer of a compound film can react in a cycle, and mixes freely. It also assumes that H and a co-reactant's own species don't crowd the precursor's, though in DFT's layers they do. Many windows rest on that, so a note gives rev-vdW-DF2's value with shared crowding where it differs. Each cycle has its own list of steps, whose choice can change a carbon-bearing precursor's growth hundreds of times, and decide whether there is any. A full layer can jam, since a step's products need their whole size in it, which can give a false lack of growth. Growth can be very sensitive to those sizes: making one residue 7% smaller cut one cycle's a hundredfold, and giving fragments that differ only in H their own sizes, in place of one, moved some onsets by over 200 K, in several functionals alike. Growth counts as the film's where it's near its composition, the precursor doesn't go on depositing with its residues, and no one foreign solid stays favoured, with over one atom a nm² of its foreign elements on the face, through all the doses (in unlimited growth, the precursor's) of the last cycle, or of most of the last ones where they swing. One usually is after some dose, so a real film may be impure. Growth doesn't count as self-limited where a longer dose of the precursor, or of a co-reactant with Al or Zn, was found to raise the deposit steeply, to several layers. All four functionals put every checked deposition from a halide, a carbonyl or RuO4 too far uphill, by about half of its enthalpy's mean size, so a lack of growth, or etching, may be false even where they agree. This model missed our pass mark against published processes (70% of each outcome right, and temperatures within 50 K, better than guessing their median and 75% in order). So did an earlier version, whose cases guided its changes. It ran at its own doses, on flat faces, and is fitted to no case, but wasn't built blind to any. Growth counted, self-limited or not, at any temperature that the paper tried, unless one foreign solid stayed favoured. The figures are rev-vdW-DF2's. Its new cases are too few for a pass. Of 6 processes that grew the metal, it grew it in 3, but all of those are just old cases with one more dose. In 6 that grew an oxide or a nitride, it grew no metal, but nothing else either. For 7 precursors, its temperatures of decomposition were a mean 219 K from the published ones (42% of the absolute temperature; +162 K with its sign), or 120 K (23%; +40 K) if their carbon can become graphite, against 85 K for guessing their median. Many of the published ones are only upper bounds, and one is disputed. On the old cases, which are no test of the changes, it grew the metal in 19 of the 24 that did (RPBE in 4, and rev-vdW-DF2 in 2 if every adsorbate crowds every other), and wrongly in 3 of the 11 that didn't. It was off by 78 K (16%; +58 K) in 18 lowest reported temperatures of growth, against 47 K for guessing, and by 267 K (50%; +255 K) in 8 of decomposition, or 126 K (24%; +37 K) with graphite, against 86 K. Temperatures outside 50 to 650 °C count as those ends, and without graphite 9 of the 15 precursors didn't decompose below 650 °C. Most of the processes that grew the metal burn the ligands of Ru, Rh or Ir, and none confirms the model's growth from a chloride, or of a silicide or an aluminide. The model also missed our pass mark on published processes for Co, Cu, Ni, Pt, W and four nitrides, with no silicide or aluminide among them. They were listed beforehand, but the model was then changed after runs on closely related cycles, and a few weren't calculated. In rev-vdW-DF2 it grew the metal in 13 of 15 that did (7 if every adsorbate crowds every other, and 4 in RPBE), though two of those were only a Cu precursor's own decomposition. The count stayed at 13 until more of nitrogen's steps were added, which made it 14, but that came after these results had been seen, so the gain is no test. It grew the metal in just 2 of 12 more that had been set aside as poorer tests. It grew a conducting nitride in 2 of 10 that did, and only from 450 °C. Of 28 that gave an oxide, another nitride or nothing, it wrongly grew the conductor in 11 (4 with that crowding), and nothing in 14. With O₂ or O₃ as the only co-reactant, all 12 processes of Co, Cu, Ni and W really gave oxides, but it gave the metal in 7. It was off by a mean 122 K (23% of the absolute temperature; +89 K with its sign) in 11 lowest reported temperatures of growth, most of all on the nitrides, against 79 K for guessing their median. In 11 temperatures of decomposition, many only bounds and none on Cu or Ni, it was off by 264 K (51%; +264 K), or 135 K (26%; +84 K) with graphite, against 66 K. Those figures count as 650 °C the 2 that didn't grow below that, and the 7 that didn't decompose (1 with graphite)."], "members": [{"member": "Ta((CH3)3CN)(N(CH3)2)3", "note": "On a nitride the model has only some of the states through which a real cycle may run, and the metal has to lose its halogens and organic ligands before it joins the film. That can decide the outcome, so a lack of growth may be false. The precursor's carbon has no sink in the model's main runs, so any that stays shuts the face, and limits the growth by assumption. A lack of deposition by the precursor alone, or a window's upper end, is therefore no sign that it's stable. In the other limit, if its carbon can also become graphite with no barrier, which may be too easy, the precursor alone first goes on depositing at 275 °C in rev-vdW-DF2. Only bare C atoms and chains become graphite, so any other fragments can jam the face, and delay that by over 100 K.", "rev-vdW-DF2": 548.0, "r²SCAN+rVV10": 598.0, "optB88-vdW": 523.0, "RPBE": 848.0}, {"member": "Ta(CH3)3Cl2", "note": "On a nitride the model has only some of the states through which a real cycle may run, and the metal has to lose its halogens and organic ligands before it joins the film. That can decide the outcome, so a lack of growth may be false. Any metal from the precursor by itself grows at this compound face's rates, though it would soon cover the face, so such growth may be false. The precursor's carbon has no sink in the model's main runs, so any that stays shuts the face, and limits the growth by assumption. A lack of deposition by the precursor alone, or a window's upper end, is therefore no sign that it's stable. In the other limit, if its carbon can also become graphite with no barrier, which may be too easy, the precursor alone first goes on depositing at 300 °C in rev-vdW-DF2. Only bare C atoms and chains become graphite, so any other fragments can jam the face, and delay that by over 100 K.", "rev-vdW-DF2": 573.0, "r²SCAN+rVV10": 623.0, "optB88-vdW": 548.0, "RPBE": 723.0}, {"member": "Ta(CH3O)5", "note": "With shared crowding, 573 K. On a nitride the model has only some of the states through which a real cycle may run, and the metal has to lose its halogens and organic ligands before it joins the film. That can decide the outcome, so a lack of growth may be false. Any metal from the precursor by itself grows at this compound face's rates, though it would soon cover the face, so such growth may be false. The precursor's carbon has no sink in the model's main runs, so any that stays shuts the face, and limits the growth by assumption. A lack of deposition by the precursor alone, or a window's upper end, is therefore no sign that it's stable. In the other limit, if its carbon can also become graphite with no barrier, which may be too easy, the precursor alone first goes on depositing at 250 °C in rev-vdW-DF2. Only bare C atoms and chains become graphite, so any other fragments can jam the face, and delay that by over 100 K.", "rev-vdW-DF2": 523.0, "r²SCAN+rVV10": 548.0, "optB88-vdW": 523.0, "RPBE": 523.0}, {"member": "Ta(N(CH3)2)5", "note": "No temperature can be given in RPBE. With shared crowding, 848 K. On a nitride the model has only some of the states through which a real cycle may run, and the metal has to lose its halogens and organic ligands before it joins the film. That can decide the outcome, so a lack of growth may be false. The precursor's carbon has no sink in the model's main runs, so any that stays shuts the face, and limits the growth by assumption. A lack of deposition by the precursor alone, or a window's upper end, is therefore no sign that it's stable. In the other limit, if its carbon can also become graphite with no barrier, which may be too easy, the precursor alone first goes on depositing at 525 °C in rev-vdW-DF2. Only bare C atoms and chains become graphite, so any other fragments can jam the face, and delay that by over 100 K.", "rev-vdW-DF2": 798.0, "r²SCAN+rVV10": 823.0, "optB88-vdW": 773.0}, {"member": "TaCp(CO)4", "note": "No temperature can be given in r²SCAN+rVV10. On a nitride the model has only some of the states through which a real cycle may run, and the metal has to lose its halogens and organic ligands before it joins the film. That can decide the outcome, so a lack of growth may be false. As the precursor lands, a ligand already lets go of much of its hold on the metal, so its binding includes that, and its first barriers aren't those of the whole molecule. Whether a search finds such a form is partly chance, and can make similar precursors' binding differ by over 2 eV. The precursor's carbon has no sink in the model's main runs, so any that stays shuts the face, and limits the growth by assumption. A lack of deposition by the precursor alone, or a window's upper end, is therefore no sign that it's stable. In the other limit, if its carbon can also become graphite with no barrier, which may be too easy, the precursor alone first goes on depositing at 600 °C in rev-vdW-DF2. Only bare C atoms and chains become graphite, so any other fragments can jam the face, and delay that by over 100 K.", "rev-vdW-DF2": 873.0, "optB88-vdW": 923.0, "RPBE": 848.0}, {"member": "TaH3Cp2", "note": "No temperature can be given in r²SCAN+rVV10 and optB88-vdW. On a nitride the model has only some of the states through which a real cycle may run, and the metal has to lose its halogens and organic ligands before it joins the film. That can decide the outcome, so a lack of growth may be false. As the precursor lands, a ligand already lets go of much of its hold on the metal, so its binding includes that, and its first barriers aren't those of the whole molecule. Whether a search finds such a form is partly chance, and can make similar precursors' binding differ by over 2 eV. The precursor's carbon has no sink in the model's main runs, so any that stays shuts the face, and limits the growth by assumption. A lack of deposition by the precursor alone, or a window's upper end, is therefore no sign that it's stable. In the other limit, if its carbon can also become graphite with no barrier, which may be too easy, the precursor alone first goes on depositing at 650 °C in rev-vdW-DF2. Only bare C atoms and chains become graphite, so any other fragments can jam the face, and delay that by over 100 K.", "rev-vdW-DF2": 923.0, "RPBE": 823.0}]}, {"quantity": "the width of the film's window of self-limited growth up to 400 °C, in K (25 for each temperature in it)"}]}